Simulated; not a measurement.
{"material": "P6₃/mmc ZrNi₃(0001) on F-43m InSb(111)A", "family": "metals on semiconductors and insulators", "design": {"substrate": "InSb", "film": "ZrNi3", "fit": 1}, "method": "One abrupt interface between two stoichiometric slabs in vacuum, at 0 K, with the film strained to the substrate. Indices are on the axes of each space group's standard setting. Each crystal was relaxed beforehand in r²SCAN+rVV10 in VASP. The learned potential PET-MAD ranked its faces and endings, and with D3 chose the arrangement, and but for magnetic metals and some other magnets set the film's thinning and inner displacements and each slab's far face, which DFT holds as they are. r²SCAN+rVV10 in our DFT code (PAW, 480 eV, dipole correction) relaxed up to 6 Å on each side of the interface, and the same atoms of each slab alone, for up to three pairs of endings. The values are those of the pair with the highest work of separation less the cost of its two cuts, which is the potential's less what the bare slabs gain in DFT. Band edges are those of the unstrained bulk crystals in HSE06, plus any spin–orbit shift from r²SCAN in VASP, lined up by the atoms' potentials in each slab's middle, and followed to the interface along any field there.", "check_against_measurements": {"summary": "The barriers were compared with published measurements on 249 pairs, whatever face was measured and with a pair's two barriers related by its measured gap, and were 0.45 eV off for electrons and 0.53 for holes (root mean square), with the largest misses on wide gaps. Their differences between two substrates under one metal beat predicting none, though for electrons only narrowly without the gaps of over 5 eV, but those between two metals on one substrate didn't: they were 0.44 eV off against 0.38, though 70% of those measured at 0.2 eV or more had the right sign. The works were compared with those of 62 pairs, mostly from liquid drops on ceramics or glass and then raised by 28% (the median by which the solid metals' calculated surface energies exceed their liquids' measured surface tensions), and were 0.76 J/m² too high on average, most of all on nitrides, SiC and diamond, and their differences were worse than predicting none (1.04 against 0.54 J/m²). The dipole is unchecked. Where two metals' barriers were calculated to differ by 0.65 eV or more, the measured difference was typically a third of that, so a ranking of metals is the calculation's, and may not hold in real contacts. The 25 electron barriers that were calculated at 0.6 eV or less, with 1.5 eV or more for holes, were 0.5 eV too low on average. About a fifth of the library was added after this comparison: most of its magnets, ordered alloys and semimetals, every crystal of over 24 atoms, and those with Pr, Nd or a noble gas. Eleven electron barriers with those metals, seven of them Cr's, were then 0.77 eV off, or 0.43 without Cr on BN, which was 2.2 eV too low. Three more were stopped unfinished.", "properties": {"electron barrier": {"bar": "missed, with an error in a change of substrate of 0.63 eV, against a bar of 0.40 and 1.31 for predicting no change", "least_change_taken_as_resolved": "0.65 eV"}, "hole barrier": {"bar": "missed, with an error in a change of substrate of 0.80 eV, against a bar of 0.40 and 1.71 for predicting no change", "least_change_taken_as_resolved": "0.8 eV"}}, "failed": {"a barrier's change between two metals on one substrate": "an error of 0.44 eV, against a bar of 0.40 and 0.38 for predicting no change", "work of separation": "an error in a change of 1.04 J/m², against a bar of 0.45 and 0.54 for predicting no change"}}, "known_limit": "Against measurements of liquid metals on crystals with a gap, this method's works of separation did worse than predicting no change. They are those of ideal, clean faces, and can be many times the measured ones, above all on diamond, SiC and nitrides. Our DFT code often warns that a k-mesh, which is shifted off Γ, lacks the crystal's symmetry. For 107 bulk crystals with that warning, the HSE06 gaps were within 0.1 eV of VASP's. Its effect on the slabs is untested.", "warnings": ["Nothing tests how far the two crystals would react in time, or whether this interface could be grown. Other faces, endings or oxygen contents can give very different values."], "caution": "Some of these results are doubtful; see the notes after them.", "substrate": {"formula": "InSb", "space_group": "F-43m", "lattice_lengths_A": [6.528, 6.528, 6.528], "face": "(111)A", "cells_in_the_ending": 4, "outer_planes_before_relaxing": "In₃, Sb₄ at 0.9 Å", "on_the_relaxed_bare_face": "each element's outermost atom lies at a depth of 0.0 Å for In and 0.0 Å for Sb", "hse06_gap_eV": 0.09, "r2scan_rvv10_gap_without_spin_orbit_coupling_eV": 0.09, "spin_orbit_coupling_included": true, "bare_ionisation_energy_eV": 4.19, "bare_electron_affinity_eV": 4.11}, "film": {"formula": "ZrNi3", "space_group": "P6_3/mmc", "lattice_lengths_A": [5.248, 5.248, 4.263], "face": "(0001)", "cells_in_the_ending": 1, "outer_planes_before_relaxing": "ZrNi₃, ZrNi₃ at 2.1 Å", "on_the_relaxed_bare_face": "each element's outermost atom lies at a depth of 0.0 Å for Zr and 0.0 Å for Ni", "note": "The lattice lengths are the unstrained crystal's, and the bare levels the strained film's.", "bare_work_function_eV": 4.69}, "fit": "3 cells of ZrNi₃(0001) on 4 of InSb(111)A, with [01-10] along [10-1], in 73.8 Å² and 120 atoms; the film is strained by +1.6% and +1.6% in the plane and −1.3% along its normal", "values": {"electron_barrier_eV": 0.04, "hole_barrier_eV": 0.05, "work_of_separation_J_per_m2": 2.17, "shortest_distance_across_A": 2.41, "interface_dipole_eV": 0.55}, "standard_errors": {"electron_barrier_eV": 0.2, "hole_barrier_eV": 0.2, "interface_dipole_eV": 0.2}, "definitions": {"electron_barrier_eV": "The substrate's conduction edge less the Fermi level.", "hole_barrier_eV": "The Fermi level less the substrate's valence edge.", "work_of_separation_J_per_m2": "The energy to part the interface into two relaxed slabs, with the film still strained.", "shortest_distance_across_A": "The shortest distance between an atom of the substrate and one of the film.", "interface_dipole_eV": "How far joining raises the film's levels against the substrate's, from where a common vacuum level puts them.", "standard_errors": "Rough allowances for tied endings, a field in a slab, charge in r²SCAN's bands or a semimetal's gap on the k-mesh. They aren't statistical, and leave out the method's own error."}, "search": ["the learned potential PET-MAD, with D3's dispersion, relaxed 32 placings of 2 pairs of endings, and has a work of separation of 2.28 J/m² for this one", "InSb(111)A is made neutral by a partly filled outer plane, and ends, before relaxing and in 4 cells of its face, in In₃, Sb₄ at 0.9 Å", "ZrNi₃ ends, before relaxing and in one cell of its face, in ZrNi₃, ZrNi₃ at 2.1 Å"], "other_endings": ["in the same DFT with InSb ending in Sb, In₄ at 2.8 Å, which ranks 0.16 J/m² behind: electron barrier −0.30 eV, hole barrier 0.39 eV, dipole +0.40 eV and work of separation 2.10 J/m², with a bare ionisation energy of 4.68 eV for InSb and Ni–Sb nearest across (its joined cell's furthest atom, of In, moved 1.85 Å; less sure, for charge in r²SCAN's own bands, a negative barrier, a rearranged joined cell and a rearranged bare slab)"], "bonding": "shortest distance across 2.41 Å (Ni–Sb, the film's atom first); contacts within 1.17 times their covalent radii and 0.7 Å of both atoms' shortest: Ni–Sb 12.2 per nm² at 2.41–2.91 Å, Ni–In 10.8 per nm² at 2.53–2.93 Å, Zr–Sb 2.7 per nm² at 2.93–3.08 Å, Zr–In 1.4 per nm² at 3.06 Å", "structure": {"cell_A": [[9.231, 0.0, 0.0], [-4.616, 7.995, 0.0], [0.0, 0.0, 48.0]], "symbols": "In Sb Sb Sb Sb In In In In Sb Sb Sb Sb In In In In Sb Sb Sb Sb In In In In Sb Sb Sb Sb In In In In Sb Sb Sb Sb In In In In Sb Sb Sb Sb In In In Zr Ni Ni Ni Zr Ni Ni Ni Zr Ni Ni Ni Zr Ni Ni Ni Zr Ni Ni Ni Zr Ni Ni Ni Zr Ni Ni Ni Zr Ni Ni Ni Zr Ni Ni Ni Zr Ni Ni Ni Zr Ni Ni Ni Zr Ni Ni Ni Zr Ni Ni Ni Zr Ni Ni Ni Zr Ni Ni Ni Zr Ni Ni Ni Zr Ni Ni Ni Zr Ni Ni Ni", "substrate_atoms": 48, "positions_from_the_learned_potential_A": [[9.19, 0.01, 6.88], [4.62, 7.98, 9.82], [-2.29, 3.99, 9.42], [0.0, 7.96, 9.42], [2.29, 4.0, 9.42], [2.42, 1.38, 10.48], [-0.0, 5.32, 10.46], [6.81, 1.38, 10.48], [4.62, 5.19, 10.48], [2.31, 1.33, 13.33], [0.0, 5.33, 13.33], [6.92, 1.33, 13.33], [4.62, 5.33, 13.33], [4.62, 2.66, 14.27], [2.31, 6.66, 14.27], [0.0, 2.66, 14.27], [-2.31, 6.66, 14.27], [4.62, 2.66, 17.1], [2.31, 6.66, 17.1], [0.0, 2.66, 17.1], [-2.31, 6.66, 17.1], [-2.31, 4.0, 18.04], [-4.62, 7.99, 18.04], [2.31, 4.0, 18.04], [0.0, 7.99, 18.04], [-2.31, 4.0, 20.87], [-4.62, 7.99, 20.87], [2.31, 4.0, 20.87], [0.0, 7.99, 20.87], [-0.0, 5.33, 21.81], [2.31, 1.33, 21.81], [4.62, 5.33, 21.81], [6.92, 1.33, 21.81], [0.02, 5.25, 24.55], [2.27, 1.39, 24.74], [4.53, 5.38, 24.69], [6.97, 1.34, 24.59], [2.19, 6.71, 25.62], [4.69, 2.68, 25.55], [-2.28, 6.64, 25.4], [-0.07, 2.69, 25.78], [3.47, 5.33, 28.76], [5.46, 2.22, 28.39], [-1.61, 5.97, 28.14], [0.02, 0.28, 28.51], [-0.83, 3.19, 28.52], [1.04, 7.04, 28.19], [2.87, 0.92, 28.56], [3.3, 0.43, 41.12], [3.32, 3.1, 41.12], [0.99, 1.75, 41.12], [0.99, 4.44, 41.12], [1.77, 3.1, 39.06], [1.66, 0.43, 39.08], [4.13, 1.86, 39.08], [-0.49, 7.0, 39.08], [3.3, 0.43, 36.98], [3.43, 3.1, 36.97], [0.93, 1.66, 36.97], [0.93, 4.54, 36.97], [1.76, 3.1, 34.89], [1.65, 0.44, 34.87], [4.13, 1.86, 34.88], [-0.48, 7.0, 34.87], [3.31, 0.42, 32.77], [3.41, 3.07, 32.79], [0.94, 1.69, 32.78], [0.94, 4.55, 32.73], [1.75, 3.12, 30.73], [1.62, 0.45, 30.75], [4.11, 1.86, 30.67], [-0.54, 7.06, 30.54], [-1.31, 3.1, 41.12], [-1.3, 5.76, 41.12], [5.6, 4.42, 41.12], [-3.63, 7.11, 41.12], [-2.85, 5.76, 39.06], [6.27, 3.1, 39.08], [-0.49, 4.52, 39.08], [-0.49, 1.67, 39.08], [-1.31, 3.1, 36.98], [-1.19, 5.76, 36.97], [5.55, 4.32, 36.97], [-3.68, 7.2, 36.97], [-2.85, 5.76, 34.89], [6.26, 3.09, 34.88], [-0.48, 4.54, 34.87], [-0.48, 1.66, 34.88], [-1.3, 3.11, 32.8], [-1.2, 5.78, 32.73], [5.57, 4.31, 32.8], [-3.69, 7.2, 32.78], [-2.9, 5.77, 30.74], [6.36, 3.11, 30.65], [-0.5, 4.52, 30.68], [-0.5, 1.73, 30.67], [3.3, 5.76, 41.12], [7.93, 0.43, 41.12], [0.99, 7.08, 41.12], [5.6, 1.78, 41.12], [6.38, 0.43, 39.06], [1.66, 5.76, 39.08], [4.13, 7.19, 39.08], [4.13, 4.34, 39.08], [3.3, 5.76, 36.98], [8.04, 0.43, 36.97], [0.93, 6.99, 36.97], [5.55, 1.87, 36.97], [6.38, 0.43, 34.87], [1.63, 5.77, 34.87], [4.14, 7.2, 34.88], [4.14, 4.31, 34.88], [3.29, 5.75, 32.84], [8.05, 0.43, 32.76], [0.92, 6.99, 32.71], [5.56, 1.87, 32.76], [6.41, 0.47, 30.75], [1.71, 5.79, 30.6], [4.08, 7.09, 30.68], [4.16, 4.3, 30.82]], "relaxed_positions_A": [[9.19, 0.01, 6.88], [4.62, 7.98, 9.82], [-2.29, 3.99, 9.42], [0.0, 7.96, 9.42], [2.29, 4.0, 9.42], [2.42, 1.38, 10.48], [-0.0, 5.32, 10.46], [6.81, 1.38, 10.48], [4.62, 5.19, 10.48], [2.31, 1.33, 13.33], [0.0, 5.33, 13.33], [6.92, 1.33, 13.33], [4.62, 5.33, 13.33], [4.62, 2.66, 14.27], [2.31, 6.66, 14.27], [0.0, 2.66, 14.27], [-2.31, 6.66, 14.27], [4.62, 2.66, 17.1], [2.31, 6.66, 17.1], [0.0, 2.66, 17.1], [-2.31, 6.66, 17.1], [-2.31, 4.0, 18.04], [-4.62, 7.99, 18.04], [2.31, 4.0, 18.04], [0.0, 7.99, 18.04], [-2.31, 4.0, 20.87], [-4.62, 7.99, 20.87], [2.31, 4.0, 20.87], [0.0, 7.99, 20.87], [0.0, 5.33, 21.81], [2.31, 1.33, 21.81], [4.62, 5.33, 21.81], [6.92, 1.33, 21.81], [0.02, 5.25, 24.56], [2.25, 1.42, 24.72], [4.53, 5.38, 24.69], [6.96, 1.36, 24.61], [2.18, 6.72, 25.6], [4.65, 2.69, 25.55], [-2.28, 6.67, 25.38], [-0.09, 2.69, 25.83], [3.49, 5.36, 28.8], [5.46, 2.15, 28.38], [-1.58, 5.96, 28.13], [0.02, 0.29, 28.55], [-0.84, 3.18, 28.58], [1.07, 7.0, 28.2], [2.9, 0.85, 28.63], [3.31, 0.44, 41.17], [3.32, 3.1, 41.17], [0.99, 1.75, 41.17], [0.99, 4.45, 41.17], [1.77, 3.1, 39.11], [1.66, 0.44, 39.13], [4.13, 1.86, 39.13], [-0.49, 7.0, 39.13], [3.31, 0.44, 37.04], [3.43, 3.1, 37.02], [0.94, 1.66, 37.02], [0.94, 4.54, 37.02], [1.76, 3.1, 34.95], [1.66, 0.44, 34.92], [4.13, 1.85, 34.93], [-0.48, 7.0, 34.91], [3.31, 0.42, 32.81], [3.39, 3.08, 32.84], [0.95, 1.7, 32.83], [0.95, 4.53, 32.79], [1.76, 3.11, 30.76], [1.63, 0.45, 30.79], [4.11, 1.85, 30.72], [-0.52, 7.05, 30.61], [-1.31, 3.1, 41.17], [-1.3, 5.76, 41.17], [5.6, 4.42, 41.17], [-3.63, 7.11, 41.17], [-2.85, 5.76, 39.11], [6.28, 3.1, 39.13], [-0.49, 4.53, 39.13], [-0.49, 1.68, 39.13], [-1.31, 3.1, 37.04], [-1.18, 5.77, 37.02], [5.55, 4.32, 37.02], [-3.68, 7.21, 37.02], [-2.84, 5.77, 34.94], [6.27, 3.09, 34.93], [-0.48, 4.54, 34.92], [-0.48, 1.67, 34.92], [-1.31, 3.11, 32.84], [-1.21, 5.78, 32.79], [5.58, 4.32, 32.84], [-3.68, 7.19, 32.83], [-2.89, 5.78, 30.75], [6.35, 3.12, 30.69], [-0.51, 4.51, 30.76], [-0.51, 1.71, 30.72], [3.31, 5.77, 41.17], [7.94, 0.43, 41.17], [0.99, 7.08, 41.17], [5.61, 1.78, 41.17], [6.38, 0.44, 39.11], [1.66, 5.76, 39.13], [4.13, 7.19, 39.13], [4.13, 4.34, 39.13], [3.31, 5.76, 37.04], [8.05, 0.44, 37.02], [0.94, 6.99, 37.02], [5.55, 1.88, 37.02], [6.38, 0.43, 34.92], [1.64, 5.77, 34.92], [4.14, 7.2, 34.93], [4.14, 4.32, 34.93], [3.3, 5.76, 32.88], [8.06, 0.44, 32.81], [0.93, 6.99, 32.77], [5.56, 1.87, 32.81], [6.41, 0.47, 30.78], [1.73, 5.79, 30.66], [4.08, 7.09, 30.72], [4.14, 4.31, 30.87]], "largest_force_eV_per_A": 0.017}, "notes_on_the_results": {"warnings": ["Alone, the slab of InSb carries a field, by which its bare levels were moved 0.19 eV.", "Alone, the slab of InSb has states deep in its gap, as a face that isn't fully reconstructed does. Its bare levels, the dipole and the work may therefore be far from a real surface's, and so may the line-up where the crystals hardly bond.", "r²SCAN inverts InSb's bands, at least with spin–orbit coupling, so its shifts are those of its p and s levels at Γ, which were told apart once beforehand. Its edges are less sure for that.", "The Fermi level has reached r²SCAN's own conduction band, whose carriers hold it back, so the barriers are less sure. The edges are read just behind the relaxed atoms.", "The joined cell has rearranged, moving an atom of In in InSb by 3.3 Å, and another search could end elsewhere.", "The crystals have begun to react or mix, and the values include that. These atoms have lost at least half of their shortest bonds to their own crystal, and are bonded to the other: 1 Sb of InSb (from In to Ni)."]}, "run_times": ["structure search with the learned potential PET-MAD and D3 (120 atoms): 410 s on 16 vCPUs (AMD EPYC).", "r²SCAN+rVV10 potentials and edges of a bulk crystal in our DFT code (2 atoms): 5 s on 16 vCPUs (AMD EPYC).", "HSE06 band edges of a bulk crystal in our DFT code (2 atoms): 6 s on 16 vCPUs (AMD EPYC).", "r²SCAN+rVV10 relaxation of a slab in our DFT code, 5 runs (48 to 120 atoms): 57 to 376 s each on 16 vCPUs (Intel Xeon).", "r²SCAN+rVV10 single point of a slab in our DFT code, 5 runs (48 to 120 atoms): 59 to 655 s each on 16 vCPUs (Intel Xeon)."]}